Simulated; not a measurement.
{"series": "Adsorption of the dimethylaminosilanes on hydroxylated monoclinic ZrO₂(-111), with 4.5 bridging OH per nm²", "what_changes": "the number of amino groups", "about": "These values are gathered from the members' own records, and the series may have further members that aren't given here. A pair of members is compared in the methods that have both. The methods disagree on it if two put it in opposite orders, each by more than any stated margin, and it's otherwise too close to tell if one is within that margin. Signs are counted likewise. A percentage is null where the mean size is within the margin. Agreement between methods doesn't show that they're right.", "quantities": [{"quantity": "adsorption energy, in eV", "methods_and_checks": ["Plane-wave PAW DFT, with one adsorbate in a periodic slab's cell. A learned potential proposed the poses, r²SCAN+rVV10 relaxed the best, and the other functionals took its lowest structure, which they relaxed again on metals and left as it was elsewhere, so another form may be lower in them. Each value is for the lowest structure found in which the adsorbate stays whole, counted from the clean slab and the free adsorbate, and is negative for binding. A member that reacted in every start, or in effect in its lowest structure, is missing. Reactions weren't searched for and no barrier was calculated, so a member with no remark on a lower product may be only metastable too. Members can also differ in their cell, as each one's coverage shows, and unlike surfaces in their slab's thickness and in how fully they're ended."], "members": [{"member": "SiH4", "note": "0.8 per nm²; H bonded to the surface's Zr at 2.04 Å, with 1 Zr–O bond of the slab opened; its class is unchecked against measurements", "r²SCAN+rVV10": -0.84, "rev-vdW-DF2": -0.53, "RPBE-D3": -0.41, "HSE06-D3": -1.15, "ωB97M-V": -0.77}, {"member": "SiH3(NMe2)", "note": "0.8 per nm²; H bonded to the surface's Zr at 2.02 Å, with 1 Zr–O bond of the slab opened; its class is unchecked against measurements", "r²SCAN+rVV10": -1.89, "rev-vdW-DF2": -1.48, "RPBE-D3": -1.43, "HSE06-D3": -2.22, "ωB97M-V": -1.93}, {"member": "SiH2(NMe2)2", "note": "0.8 per nm²; H bonded to the surface's Zr at 1.98 Å, with 1 Zr–O bond of the slab opened; its class is unchecked against measurements", "r²SCAN+rVV10": -1.84, "rev-vdW-DF2": -1.42, "RPBE-D3": -1.47, "HSE06-D3": -2.2, "ωB97M-V": -1.93}, {"member": "SiH(NMe2)3", "note": "0.8 per nm²; N bonded to the surface's Zr at 2.60 Å, with 1 Zr–O bond of the slab opened; its class is unchecked against measurements", "r²SCAN+rVV10": -1.33, "rev-vdW-DF2": -1.06, "RPBE-D3": -1.26, "HSE06-D3": -1.55, "ωB97M-V": -1.49}], "agreement": {"margin": 0.05, "all methods": {"on_each_member's_sign": {"agree": 4, "disagree": 0}, "on_each_pair's_order": {"agree": 5, "disagree": 0, "too_close_to_tell": 1}}, "rev-vdW-DF2 against r²SCAN+rVV10": {"on_each_member's_sign": {"agree": 4, "disagree": 0}, "on_each_pair's_order": {"agree": 5, "disagree": 0, "too_close_to_tell": 1}, "mean_difference": 0.353, "mean_absolute_difference_as_percent_of_the_mean_size": 23.9, "mean_absolute_difference_in_changes_between_members_as_percent_of_their_mean_size": 15.0}, "RPBE-D3 against r²SCAN+rVV10": {"on_each_member's_sign": {"agree": 4, "disagree": 0}, "on_each_pair's_order": {"agree": 5, "disagree": 0, "too_close_to_tell": 1}, "mean_difference": 0.333, "mean_absolute_difference_as_percent_of_the_mean_size": 22.5, "mean_absolute_difference_in_changes_between_members_as_percent_of_their_mean_size": 33.6}, "HSE06-D3 against r²SCAN+rVV10": {"on_each_member's_sign": {"agree": 4, "disagree": 0}, "on_each_pair's_order": {"agree": 5, "disagree": 0, "too_close_to_tell": 1}, "mean_difference": -0.305, "mean_absolute_difference_as_percent_of_the_mean_size": 20.7, "mean_absolute_difference_in_changes_between_members_as_percent_of_their_mean_size": 12.0}, "ωB97M-V against r²SCAN+rVV10": {"on_each_member's_sign": {"agree": 4, "disagree": 0}, "on_each_pair's_order": {"agree": 5, "disagree": 0, "too_close_to_tell": 1}, "mean_difference": -0.055, "mean_absolute_difference_as_percent_of_the_mean_size": 6.1, "mean_absolute_difference_in_changes_between_members_as_percent_of_their_mean_size": 20.2}}}]}